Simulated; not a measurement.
{"series": "Paramagnetic interstitials in wurtzite GaN, at the charge 0", "what_changes": "what is there (a small v is a vacancy)", "about": "These values are gathered from the members' own records, and the series may have further members that aren't given here. A pair of members is compared in the methods that have both. The methods disagree on it if two put it in opposite orders, each by more than any stated margin, and it's otherwise too close to tell if one is within that margin. Signs are counted likewise. A percentage is null where the mean size is within the margin. Agreement between methods doesn't show that they're right.", "quantities": [{"quantity": "the principal hyperfine coupling of ⁶⁹Ga, for the shell and along the axis where it's largest in HSE06, in MHz", "methods_and_checks": ["These are calculated by DFT in VASP, in HSE06, a dielectric-dependent PBE0, r²SCAN and PBEsol, all at HSE06's static structure, with no spin–orbit coupling. Even in the hybrids, a small isotropic part can be off by tens of per cent or more for that reason, as each record's tests on radicals show. Each cell has one k-point. For the same spin density a coupling goes as 1/S. Against measured couplings, HSE06's median error in size was 7% for nuclei other than transition-metal guests' own, which passed our check, and 39% for those, which missed it: d³ and d⁵ ions were too small, and the d⁷ and d⁸ ions of Co, Ni and Cu too large."], "members": [{"member": "Au_i, S = 1/2", "HSE06": 3164.0, "DD-PBE0": 3099.0, "r²SCAN": 3060.0, "PBEsol": 2812.0}, {"member": "F_i, S = 1/2", "note": "never the lowest charge", "DD-PBE0": -104.0, "r²SCAN": -111.0, "PBEsol": -93.5}, {"member": "H_i, S = 1/2", "note": "never the lowest charge. In PBEsol this coupling differs between the one k-point and a mesh by 11% of the larger.", "HSE06": 92.5, "DD-PBE0": 96.4, "r²SCAN": 105.0, "PBEsol": 116.0}, {"member": "Ir_i, S = 1/2", "note": "the PAW file's error in its metal's a is large"}, {"member": "N_i, S = 1/2", "HSE06": 243.0, "DD-PBE0": 245.0, "r²SCAN": 255.0, "PBEsol": 252.0}, {"member": "Rh_i, S = 1/2", "HSE06": -78.0, "DD-PBE0": -70.7, "r²SCAN": -67.2, "PBEsol": -45.7}]}, {"quantity": "the principal hyperfine coupling of ¹⁴N, for the shell and along the axis where it's largest in HSE06, in MHz", "methods_and_checks": ["These are calculated by DFT in VASP, in HSE06, a dielectric-dependent PBE0, r²SCAN and PBEsol, all at HSE06's static structure, with no spin–orbit coupling. Even in the hybrids, a small isotropic part can be off by tens of per cent or more for that reason, as each record's tests on radicals show. Each cell has one k-point. For the same spin density a coupling goes as 1/S. Against measured couplings, HSE06's median error in size was 7% for nuclei other than transition-metal guests' own, which passed our check, and 39% for those, which missed it: d³ and d⁵ ions were too small, and the d⁷ and d⁸ ions of Co, Ni and Cu too large."], "members": [{"member": "Au_i, S = 1/2", "HSE06": 44.6, "DD-PBE0": 43.5, "r²SCAN": 46.0, "PBEsol": 39.5}, {"member": "F_i, S = 1/2", "note": "never the lowest charge", "HSE06": 110.0, "DD-PBE0": 106.0, "r²SCAN": 136.0, "PBEsol": 92.4}, {"member": "H_i, S = 1/2", "note": "never the lowest charge. In PBEsol this coupling differs between the one k-point and a mesh by 11% of the larger.", "DD-PBE0": 24.5, "r²SCAN": 26.4, "PBEsol": 24.5}, {"member": "Ir_i, S = 1/2", "note": "the PAW file's error in its metal's a is large"}, {"member": "N_i, S = 1/2", "HSE06": 90.7, "DD-PBE0": 86.1, "r²SCAN": 108.0, "PBEsol": 71.3}, {"member": "Rh_i, S = 1/2", "HSE06": 35.6, "DD-PBE0": 34.8, "r²SCAN": 44.9, "PBEsol": 33.0}]}]}